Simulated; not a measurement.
{"material": "P4₂/mnm Ti₂N(210) on P6₃mc ZnO(10-10)", "family": "metals on semiconductors and insulators", "design": {"substrate": "ZnO", "film": "Ti2N", "fit": 1}, "method": "One abrupt interface between two stoichiometric slabs in vacuum, at 0 K, with the film strained to the substrate. Indices are on the axes of each space group's standard setting. Each crystal was relaxed beforehand in r²SCAN+rVV10 in VASP. The learned potential PET-MAD ranked its faces and endings, and with D3 chose the arrangement, and but for magnetic metals and some other magnets set the film's thinning and inner displacements and each slab's far face, which DFT holds as they are. r²SCAN+rVV10 in our DFT code (PAW, 480 eV, dipole correction) relaxed up to 6 Å on each side of the interface, and the same atoms of each slab alone, for up to three pairs of endings. The values are those of the pair with the highest work of separation less the cost of its two cuts, which is the potential's less what the bare slabs gain in DFT. Band edges are those of the unstrained bulk crystals in HSE06, plus any spin–orbit shift from r²SCAN in VASP, lined up by the atoms' potentials in each slab's middle, and followed to the interface along any field there.", "check_against_measurements": {"summary": "The barriers were compared with published measurements on 249 pairs, whatever face was measured and with a pair's two barriers related by its measured gap, and were 0.45 eV off for electrons and 0.53 for holes (root mean square), with the largest misses on wide gaps. Their differences between two substrates under one metal beat predicting none, though for electrons only narrowly without the gaps of over 5 eV, but those between two metals on one substrate didn't: they were 0.44 eV off against 0.38, though 70% of those measured at 0.2 eV or more had the right sign. The works were compared with those of 62 pairs, mostly from liquid drops on ceramics or glass and then raised by 28% (the median by which the solid metals' calculated surface energies exceed their liquids' measured surface tensions), and were 0.76 J/m² too high on average, most of all on nitrides, SiC and diamond, and their differences were worse than predicting none (1.04 against 0.54 J/m²). The dipole is unchecked. Where two metals' barriers were calculated to differ by 0.65 eV or more, the measured difference was typically a third of that, so a ranking of metals is the calculation's, and may not hold in real contacts. The 25 electron barriers that were calculated at 0.6 eV or less, with 1.5 eV or more for holes, were 0.5 eV too low on average. About a fifth of the library was added after this comparison: most of its magnets, ordered alloys and semimetals, every crystal of over 24 atoms, and those with Pr, Nd or a noble gas. Eleven electron barriers with those metals, seven of them Cr's, were then 0.77 eV off, or 0.43 without Cr on BN, which was 2.2 eV too low. Three more were stopped unfinished.", "properties": {"electron barrier": {"bar": "missed, with an error in a change of substrate of 0.63 eV, against a bar of 0.40 and 1.31 for predicting no change", "least_change_taken_as_resolved": "0.65 eV"}, "hole barrier": {"bar": "missed, with an error in a change of substrate of 0.80 eV, against a bar of 0.40 and 1.71 for predicting no change", "least_change_taken_as_resolved": "0.8 eV"}}, "failed": {"a barrier's change between two metals on one substrate": "an error of 0.44 eV, against a bar of 0.40 and 0.38 for predicting no change", "work of separation": "an error in a change of 1.04 J/m², against a bar of 0.45 and 0.54 for predicting no change"}}, "known_limit": "Against measurements of liquid metals on crystals with a gap, this method's works of separation did worse than predicting no change. They are those of ideal, clean faces, and can be many times the measured ones, above all on diamond, SiC and nitrides.", "warnings": ["Nothing tests how far the two crystals would react in time, or whether this interface could be grown. Other faces, endings or oxygen contents can give very different values."], "caution": "Some of these results are doubtful; see the notes after them.", "substrate": {"formula": "ZnO", "space_group": "P6_3mc", "lattice_lengths_A": [3.232, 3.232, 5.202], "face": "(10-10)", "cells_in_the_ending": 1, "outer_planes_before_relaxing": "ZnO, ZnO at 0.9 Å, ZnO at 2.8 Å", "on_the_relaxed_bare_face": "each element's outermost atom lies at a depth of 0.0 Å for O and 0.3 Å for Zn", "hse06_gap_eV": 2.52, "r2scan_rvv10_gap_without_spin_orbit_coupling_eV": 1.19, "spin_orbit_coupling_included": true, "bare_ionisation_energy_eV": 7.07, "bare_electron_affinity_eV": 4.55}, "film": {"formula": "Ti2N", "space_group": "P4_2/mnm", "lattice_lengths_A": [4.933, 4.933, 3.024], "face": "(210)", "cells_in_the_ending": 1, "outer_planes_before_relaxing": "Ti₂, TiN at 0.6 Å, Ti at 0.9 Å, N at 1.6 Å", "on_the_relaxed_bare_face": "each element's outermost atom lies at a depth of 0.0 Å for Ti and 0.1 Å for N", "note": "The lattice lengths are the unstrained crystal's, and the bare levels the strained film's.", "bare_work_function_eV": 4.04}, "fit": "2 cells of Ti₂N(210) on 4 of ZnO(10-10), with [001] along [1-21-3], in 67.3 Å² and 200 atoms; the film is strained by +3.7% and −2.8% in the plane and −0.1% along its normal", "values": {"electron_barrier_eV": -0.1, "hole_barrier_eV": 2.62, "work_of_separation_J_per_m2": 2.82, "shortest_distance_across_A": 1.91, "interface_dipole_eV": -0.42}, "standard_errors": {"electron_barrier_eV": 0.2, "hole_barrier_eV": 0.2, "interface_dipole_eV": 0.2}, "definitions": {"electron_barrier_eV": "The substrate's conduction edge less the Fermi level.", "hole_barrier_eV": "The Fermi level less the substrate's valence edge.", "work_of_separation_J_per_m2": "The energy to part the interface into two relaxed slabs, with the film still strained.", "shortest_distance_across_A": "The shortest distance between an atom of the substrate and one of the film.", "interface_dipole_eV": "How far joining raises the film's levels against the substrate's, from where a common vacuum level puts them.", "standard_errors": "Rough allowances for tied endings, a field in a slab, charge in r²SCAN's bands or a semimetal's gap on the k-mesh. They aren't statistical, and leave out the method's own error."}, "search": ["the learned potential PET-MAD, with D3's dispersion, relaxed 32 placings of 2 pairs of endings, and has a work of separation of 2.98 J/m² for this one", "ZnO ends, before relaxing and in one cell of its face, in ZnO, ZnO at 0.9 Å, ZnO at 2.8 Å", "Ti₂N ends, before relaxing and in one cell of its face, in Ti₂, TiN at 0.6 Å, Ti at 0.9 Å, N at 1.6 Å"], "other_endings": ["in the same DFT with Ti₂N ending in N, Ti₂ at 0.8 Å, TiN at 1.2 Å, Ti at 1.6 Å, which ranks 0.45 J/m² behind: electron barrier −0.13 eV, hole barrier 2.66 eV, dipole −0.57 eV and work of separation 2.33 J/m², with a bare work function of 3.85 eV for Ti₂N and Ti–O nearest across (its joined cell's furthest atom, of N, moved 1.27 Å; less sure, for charge in r²SCAN's own bands, a negative barrier and a rearranged joined cell)"], "bonding": "shortest distance across 1.91 Å (Ti–O, the film's atom first); contacts within 1.17 times their covalent radii and 0.7 Å of both atoms' shortest: Ti–O 10.4 per nm² at 1.91–2.18 Å, N–Zn 1.5 per nm² at 2.18 Å, Ti–Zn 7.4 per nm² at 2.62–2.88 Å", "structure": {"cell_A": [[3.232, 5.202, 0.0], [-9.696, 5.202, 0.0], [0.0, 0.0, 48.0]], "symbols": "Zn O Zn O Zn O Zn O Zn O Zn O Zn O Zn O Zn O Zn O Zn O Zn O Zn O Zn O Zn O Zn O Zn O Zn O Zn O Zn O Zn O Zn O Zn O Zn O Zn O Zn O Zn O Zn O Zn O Zn O Zn O Zn O Zn O Zn O Zn O Zn O Zn O Zn O Zn O Zn O Zn O Zn O Zn O Zn O Zn O Zn O Zn O Zn O Zn O Zn O Zn O Zn O Zn O Zn O Zn O Zn O Zn O Zn O Zn O Zn O Zn O Zn O Zn O Zn O N Ti Ti N Ti Ti N Ti Ti N Ti Ti N Ti Ti N Ti Ti N Ti Ti N Ti Ti N Ti Ti N Ti Ti N Ti Ti N Ti Ti N Ti Ti N Ti Ti N Ti Ti N Ti Ti N Ti Ti N Ti Ti N Ti Ti N Ti Ti N Ti Ti N Ti Ti N Ti Ti N Ti Ti", "substrate_atoms": 128, "positions_from_the_learned_potential_A": [[-4.86, 5.03, 7.49], [-4.85, 8.42, 7.16], [-3.23, 7.81, 7.96], [-3.24, 5.85, 8.09], [-3.23, 5.19, 9.99], [-3.23, 8.44, 9.92], [-4.85, 7.83, 10.84], [-4.85, 5.85, 10.87], [-4.85, 5.2, 12.72], [-4.85, 8.43, 12.72], [-3.23, 7.8, 13.66], [-3.23, 5.83, 13.66], [-3.23, 5.2, 15.52], [-3.23, 8.43, 15.52], [-4.85, 7.8, 16.46], [-4.85, 5.83, 16.46], [-4.85, 5.2, 18.32], [-4.85, 8.43, 18.32], [-3.23, 7.8, 19.25], [-3.23, 5.83, 19.25], [-3.23, 5.2, 21.12], [-3.23, 8.43, 21.12], [-4.85, 7.8, 22.05], [-4.85, 5.83, 22.05], [-4.81, 5.21, 23.9], [-4.83, 8.43, 23.92], [-6.44, 7.8, 24.81], [-6.44, 5.83, 24.86], [-3.24, 5.27, 26.8], [-3.19, 8.45, 26.7], [-4.81, 8.46, 27.9], [-4.91, 5.46, 28.01], [-1.62, 5.03, 7.49], [-4.85, 3.22, 7.16], [-3.23, 2.61, 7.96], [-0.01, 5.85, 8.09], [-0.0, 5.19, 9.99], [-3.23, 3.23, 9.92], [-4.85, 2.62, 10.84], [-1.62, 5.85, 10.87], [-1.62, 5.2, 12.72], [-4.85, 3.23, 12.72], [-3.23, 2.6, 13.66], [-0.0, 5.83, 13.66], [-0.0, 5.2, 15.52], [-3.23, 3.23, 15.52], [-4.85, 2.6, 16.46], [-1.62, 5.83, 16.46], [-1.62, 5.2, 18.32], [-4.85, 3.23, 18.32], [-3.23, 2.6, 19.25], [-0.0, 5.83, 19.25], [-0.0, 5.2, 21.12], [-3.23, 3.23, 21.12], [-4.85, 2.6, 22.05], [-1.62, 5.83, 22.05], [-1.67, 5.2, 23.9], [-4.86, 3.24, 23.92], [-3.24, 7.83, 24.85], [-3.24, 5.85, 24.96], [-0.02, 5.01, 26.61], [-3.15, 3.31, 26.54], [-4.71, 2.76, 27.59], [-2.38, 5.74, 28.6], [-8.09, 5.03, 7.49], [1.61, 3.22, 7.16], [-6.47, 7.81, 7.96], [-6.47, 5.85, 8.09], [-6.47, 5.19, 9.99], [-6.47, 8.44, 9.92], [1.62, 2.62, 10.84], [-8.08, 5.85, 10.87], [-8.08, 5.2, 12.72], [1.62, 3.23, 12.72], [-6.46, 7.8, 13.66], [-6.46, 5.83, 13.66], [-6.46, 5.2, 15.52], [-6.46, 8.43, 15.52], [1.62, 2.6, 16.46], [-8.08, 5.83, 16.46], [-8.08, 5.2, 18.32], [1.62, 3.23, 18.32], [-6.46, 7.8, 19.25], [-6.46, 5.83, 19.25], [-6.46, 5.2, 21.12], [-6.46, 8.43, 21.12], [1.62, 2.6, 22.05], [-8.08, 5.83, 22.05], [-8.04, 5.2, 23.88], [1.61, 3.22, 23.95], [0.0, 2.56, 24.82], [0.01, 0.59, 24.83], [-6.34, 5.29, 26.68], [-6.42, 8.33, 26.71], [-7.99, 7.78, 27.76], [-8.04, 5.5, 27.73], [1.61, 5.03, 7.49], [-1.62, 3.22, 7.16], [-0.0, 2.61, 7.96], [-0.01, 0.64, 8.09], [-6.47, 10.4, 9.99], [-0.0, 3.23, 9.92], [-1.62, 2.62, 10.84], [1.61, 5.85, 10.87], [1.62, 5.2, 12.72], [-1.62, 3.23, 12.72], [-0.0, 2.6, 13.66], [-0.0, 0.63, 13.66], [-0.0, 0.0, 15.52], [-0.0, 3.23, 15.52], [-1.62, 2.6, 16.46], [1.62, 5.83, 16.46], [1.62, 5.2, 18.32], [-1.62, 3.23, 18.32], [-0.0, 2.6, 19.25], [-0.0, 0.63, 19.25], [-0.0, 0.0, 21.12], [-0.0, 3.23, 21.12], [-1.62, 2.6, 22.05], [1.62, 5.83, 22.05], [1.61, 5.19, 23.88], [-1.59, 3.22, 23.92], [-3.23, 2.57, 24.73], [-0.04, 5.79, 24.87], [-6.44, 10.32, 26.62], [-0.03, 3.08, 26.78], [-1.76, 2.48, 27.54], [1.59, 5.69, 27.46], [-2.77, 7.71, 40.75], [-0.97, 7.1, 40.84], [-8.62, 5.77, 40.82], [-2.28, 2.55, 40.79], [-6.16, 4.41, 40.54], [1.33, 5.72, 40.32], [-6.69, 9.95, 39.64], [-5.06, 9.07, 38.71], [-2.67, 2.64, 38.67], [-6.2, 4.46, 38.52], [0.12, 1.12, 38.3], [-2.49, 7.66, 38.4], [-0.79, 6.83, 37.4], [0.93, 5.91, 36.66], [-6.61, 4.71, 36.52], [-0.29, 1.34, 36.32], [-3.59, 3.12, 36.07], [-6.39, 9.8, 35.86], [-4.65, 8.88, 35.22], [-2.92, 7.97, 34.56], [-0.78, 1.59, 34.32], [-4.15, 3.41, 34.11], [-7.51, 5.21, 33.89], [-0.51, 6.65, 33.78], [1.21, 5.74, 33.01], [2.96, 4.87, 32.17], [-4.56, 3.59, 32.08], [-7.96, 5.47, 31.86], [-1.73, 2.12, 31.75], [-4.29, 8.7, 31.57], [-2.6, 7.78, 30.72], [-0.93, 6.79, 29.87], [-8.22, 5.65, 29.7], [-2.02, 2.27, 29.65], [-5.49, 4.29, 29.53], [1.56, 5.47, 29.4], [-4.39, 5.11, 40.75], [-2.58, 4.5, 40.84], [-7.01, 8.37, 40.82], [-0.66, 5.15, 40.79], [-4.54, 7.01, 40.54], [-0.29, 3.12, 40.32], [-8.3, 7.35, 39.64], [-6.68, 6.47, 38.71], [-1.05, 5.24, 38.67], [-4.59, 7.06, 38.52], [1.73, 3.72, 38.3], [-4.11, 5.06, 38.4], [-2.41, 4.23, 37.4], [-0.69, 3.31, 36.66], [-4.99, 7.31, 36.52], [1.32, 3.94, 36.32], [-1.98, 5.72, 36.07], [-8.01, 7.2, 35.86], [-6.27, 6.28, 35.22], [-4.54, 5.37, 34.56], [0.83, 4.21, 34.33], [-2.53, 6.01, 34.11], [-5.88, 7.82, 33.9], [-2.14, 4.04, 33.78], [-0.42, 3.14, 33.04], [1.3, 2.22, 32.22], [-2.92, 6.23, 32.1], [-6.34, 8.07, 31.94], [-0.11, 4.71, 31.77], [-5.93, 6.08, 31.61], [-4.18, 5.16, 30.8], [-2.41, 4.26, 30.0], [-6.65, 8.19, 29.99], [-0.29, 4.8, 29.73], [-3.88, 6.63, 29.49], [0.01, 2.86, 29.71]], "relaxed_positions_A": [[-4.86, 5.03, 7.49], [-4.85, 8.42, 7.16], [-3.23, 7.81, 7.96], [-3.24, 5.85, 8.09], [-3.23, 5.19, 9.99], [-3.23, 8.44, 9.92], [-4.85, 7.83, 10.84], [-4.85, 5.85, 10.87], [-4.85, 5.2, 12.72], [-4.85, 8.43, 12.72], [-3.23, 7.8, 13.66], [-3.23, 5.83, 13.66], [-3.23, 5.2, 15.52], [-3.23, 8.43, 15.52], [-4.85, 7.8, 16.46], [-4.85, 5.83, 16.46], [-4.85, 5.2, 18.32], [-4.85, 8.43, 18.32], [-3.23, 7.8, 19.25], [-3.23, 5.83, 19.25], [-3.23, 5.2, 21.12], [-3.23, 8.43, 21.12], [-4.85, 7.8, 22.05], [-4.85, 5.83, 22.05], [-4.82, 5.2, 23.93], [-4.83, 8.45, 23.9], [-6.44, 7.79, 24.8], [-6.45, 5.82, 24.92], [-2.74, 5.28, 26.74], [-3.25, 8.44, 26.76], [-4.89, 8.38, 27.92], [-5.1, 5.37, 28.19], [-1.62, 5.03, 7.49], [-4.85, 3.22, 7.16], [-3.23, 2.61, 7.96], [-0.01, 5.85, 8.09], [-0.0, 5.19, 9.99], [-3.23, 3.23, 9.92], [-4.85, 2.62, 10.84], [-1.62, 5.85, 10.87], [-1.62, 5.2, 12.72], [-4.85, 3.23, 12.72], [-3.23, 2.6, 13.66], [0.0, 5.83, 13.66], [0.0, 5.2, 15.52], [-3.23, 3.23, 15.52], [-4.85, 2.6, 16.46], [-1.62, 5.83, 16.46], [-1.62, 5.2, 18.32], [-4.85, 3.23, 18.32], [-3.23, 2.6, 19.25], [0.0, 5.83, 19.25], [0.0, 5.2, 21.12], [-3.23, 3.23, 21.12], [-4.85, 2.6, 22.05], [-1.62, 5.83, 22.05], [-1.62, 5.25, 23.92], [-4.88, 3.23, 23.91], [-3.26, 7.83, 24.89], [-3.25, 5.86, 24.9], [-0.27, 5.31, 26.7], [-3.2, 3.38, 26.57], [-4.76, 2.45, 27.46], [-2.54, 5.51, 28.85], [-8.09, 5.03, 7.49], [1.61, 3.22, 7.16], [-6.47, 7.81, 7.96], [-6.47, 5.85, 8.09], [-6.47, 5.19, 9.99], [-6.47, 8.44, 9.92], [1.62, 2.62, 10.84], [-8.08, 5.85, 10.87], [-8.08, 5.2, 12.72], [1.62, 3.23, 12.72], [-6.46, 7.8, 13.66], [-6.46, 5.83, 13.66], [-6.46, 5.2, 15.52], [-6.46, 8.43, 15.52], [1.62, 2.6, 16.46], [-8.08, 5.83, 16.46], [-8.08, 5.2, 18.32], [1.62, 3.23, 18.32], [-6.46, 7.8, 19.25], [-6.46, 5.83, 19.25], [-6.46, 5.2, 21.12], [-6.46, 8.43, 21.12], [1.62, 2.6, 22.05], [-8.08, 5.83, 22.05], [-8.04, 5.21, 23.91], [1.63, 3.23, 23.93], [0.01, 2.67, 24.87], [0.06, 0.69, 24.83], [-6.39, 5.25, 26.76], [-6.42, 8.43, 26.63], [-8.02, 8.18, 27.7], [-8.1, 5.46, 27.9], [1.61, 5.03, 7.49], [-1.62, 3.22, 7.16], [-0.0, 2.61, 7.96], [-0.01, 0.64, 8.09], [-6.47, 10.4, 9.99], [-0.0, 3.23, 9.92], [-1.62, 2.62, 10.84], [1.61, 5.85, 10.87], [1.62, 5.2, 12.72], [-1.62, 3.23, 12.72], [0.0, 2.6, 13.66], [0.0, 0.63, 13.66], [0.0, 0.0, 15.52], [0.0, 3.23, 15.52], [-1.62, 2.6, 16.46], [1.62, 5.83, 16.46], [1.62, 5.2, 18.32], [-1.62, 3.23, 18.32], [0.0, 2.6, 19.25], [0.0, 0.63, 19.25], [0.0, 0.0, 21.12], [0.0, 3.23, 21.12], [-1.62, 2.6, 22.05], [1.62, 5.83, 22.05], [1.67, 5.21, 23.91], [-1.59, 3.27, 23.9], [-3.23, 2.61, 24.75], [0.05, 5.84, 24.79], [-6.39, 10.42, 26.63], [-0.11, 3.2, 26.81], [-1.82, 2.45, 27.49], [1.59, 5.67, 27.47], [-2.81, 7.49, 40.81], [-1.01, 6.88, 40.9], [-8.66, 5.55, 40.88], [-2.32, 2.33, 40.85], [-6.2, 4.2, 40.6], [1.29, 5.51, 40.38], [-6.73, 9.74, 39.7], [-5.1, 8.86, 38.77], [-2.7, 2.43, 38.73], [-6.24, 4.24, 38.58], [0.08, 0.91, 38.36], [-2.53, 7.44, 38.46], [-0.83, 6.61, 37.46], [0.89, 5.69, 36.73], [-6.65, 4.49, 36.58], [-0.33, 1.13, 36.38], [-3.63, 2.9, 36.13], [-6.43, 9.59, 35.93], [-4.69, 8.67, 35.28], [-2.96, 7.75, 34.63], [-0.85, 1.4, 34.38], [-4.2, 3.2, 34.16], [-7.54, 4.99, 33.95], [-0.57, 6.44, 33.8], [1.15, 5.54, 33.07], [2.89, 4.66, 32.27], [-4.7, 3.39, 32.15], [-8.05, 5.26, 31.95], [-1.72, 1.9, 31.75], [-4.41, 8.5, 31.57], [-2.72, 7.57, 30.79], [-1.02, 6.63, 29.93], [-8.33, 5.5, 29.82], [-2.1, 2.14, 29.63], [-5.57, 4.06, 29.55], [1.47, 5.31, 29.4], [-4.43, 4.89, 40.81], [-2.62, 4.28, 40.9], [-7.05, 8.15, 40.88], [-0.7, 4.93, 40.85], [-4.58, 6.8, 40.6], [-0.33, 2.91, 40.38], [-8.34, 7.14, 39.7], [-6.72, 6.26, 38.77], [-1.09, 5.03, 38.73], [-4.63, 6.84, 38.58], [1.7, 3.51, 38.36], [-4.15, 4.84, 38.46], [-2.45, 4.01, 37.46], [-0.73, 3.09, 36.73], [-5.03, 7.1, 36.58], [1.28, 3.73, 36.38], [-2.02, 5.5, 36.13], [-8.04, 6.99, 35.93], [-6.31, 6.07, 35.28], [-4.58, 5.15, 34.63], [0.76, 4.0, 34.39], [-2.58, 5.8, 34.17], [-5.93, 7.6, 33.95], [-2.2, 3.84, 33.79], [-0.47, 2.94, 33.08], [1.25, 2.02, 32.3], [-3.07, 6.06, 32.18], [-6.43, 7.88, 32.0], [-0.13, 4.5, 31.79], [-6.04, 5.89, 31.68], [-4.32, 4.96, 30.88], [-2.54, 4.07, 30.14], [-6.8, 7.99, 30.05], [-0.34, 4.65, 29.78], [-4.08, 6.42, 29.54], [-0.07, 2.74, 29.64]], "largest_force_eV_per_A": 0.044}, "notes_on_the_results": {"warnings": ["The Fermi level has reached r²SCAN's own conduction band, whose carriers hold it back, so the barriers are less sure. The edges are read just behind the relaxed atoms.", "A negative barrier's size isn't reliable, since the edges were corrected after the charge had settled, and the k-mesh misses the band's extremum. It means that there is little or no barrier, and that the other is about the gap.", "The joined cell has rearranged, moving an atom of O in ZnO by 1.6 Å, and another search could end elsewhere.", "The crystals have begun to react or mix, and the values include that. These atoms have lost at least half of their shortest bonds to their own crystal, and are bonded to the other: 2 O of ZnO (from Zn to Ti)."]}, "run_times": ["structure search with the learned potential PET-MAD and D3 (200 atoms): 383 s on 16 vCPUs (Intel Xeon).", "r²SCAN+rVV10 potentials and edges of a bulk crystal in our DFT code (4 atoms): 4 s on 16 vCPUs (AMD EPYC).", "HSE06 band edges of a bulk crystal in our DFT code (4 atoms): 13 s on 16 vCPUs (Intel Xeon).", "r²SCAN+rVV10 relaxation of a slab in our DFT code, 5 runs (72 to 200 atoms): 97 to 2,618 s each on 16 vCPUs (Intel Xeon).", "r²SCAN+rVV10 single point of a slab in our DFT code, 2 runs (200 atoms): 380 to 437 s each on 60 vCPUs (Intel Xeon).", "r²SCAN+rVV10 single point of a slab in our DFT code, 3 runs (72 to 128 atoms): 99 to 302 s each on 16 vCPUs (AMD EPYC, Intel Xeon)."]}